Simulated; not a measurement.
{"series": "Selective deposition: MoO₂Br₂ [dibromodioxomolybdenum] on a layer of SiMe₃(NMe₂) [(dimethylamino)trimethylsilane] on each surface", "what_changes": "the surface", "about": "These values are gathered from the members' own records, and the series may have further members that aren't given here. A pair of members is compared in the methods that have both. The methods disagree on it if two put it in opposite orders, each by more than any stated margin, and it's otherwise too close to tell if one is within that margin. Signs are counted likewise. A percentage is null where the mean size is within the margin. Agreement between methods doesn't show that they're right.", "quantities": [{"quantity": "the whole precursor's adsorption energy on the full layer, in eV", "methods_and_checks": ["Plane-wave PAW DFT on slabs in the DFT code. Learned potentials proposed the structures, r²SCAN+rVV10 converged them, and any other method is a single point on those. Energies have no zero-point terms. Each member has the fastest of its searched reactions, by transition-state theory at 250 °C and 10 Pa, so the sort can change along the series. A product can fall back until its by-product leaves, or until a further step uses it up, which is assumed to take a second. An H atom that splits off an arriving molecule on a metal is assumed not to return. The layer is one packing in a small periodic cell, on an ideal slab, and a missing molecule repeats in every cell. A real layer has a range of gaps, and boundaries and dirt, and can spread aside to make room. A co-reactant can also change it, as by hydrolysing a silane's remaining ligands. So these numbers don't say whether a real film grows. No barrier in a layer has been checked against a measurement. Forty cases on layers were searched again, from another seed and with twice the effort. In r²SCAN+rVV10, 76 bound states moved by 0.06 eV on average (5% of the binding), and three were lower by 0.2 to 0.9 eV. 126 reactions' tops moved by 0.15 eV (13% of their mean distance from the gas's level): 12 were lower by 0.2 to 1.3 eV, and 14 higher by 0.2 to 1.0. So the fastest rate at 250 °C moved over a hundredfold on 17 of 75 faces. Both searches share their potentials and their rules for sites, and can miss the same path. These are calculated steps on ideal slabs, and no forecast of whether or where a film grows, even where the methods agree. A rule that we built on such steps called 22 of 50 published cases of selective deposition rightly (44%), where always saying “no selectivity” gets 25."], "members": [{"member": "amorphous Al₂O₃ with 7.2 OH per nm²", "r²SCAN+rVV10": -0.65, "rev-vdW-DF2": -0.42, "optB88-vdW": -0.71, "HSE06-D3(BJ)": -0.81}, {"member": "amorphous SiO₂ with 4.1 OH per nm²", "r²SCAN+rVV10": -0.46, "rev-vdW-DF2": -0.37, "optB88-vdW": -0.59, "HSE06-D3(BJ)": -0.64, "ωB97M-V": -0.51}, {"member": "bare Mo(110)", "r²SCAN+rVV10": -4.95, "rev-vdW-DF2": -4.4, "optB88-vdW": -4.51}, {"member": "bare W(110)", "r²SCAN+rVV10": -4.67, "rev-vdW-DF2": -3.97, "optB88-vdW": -3.98}], "agreement": {"margin": 0.1, "all methods": {"on_each_member's_sign": {"agree": 4, "disagree": 0}, "on_each_pair's_order": {"agree": 5, "disagree": 0, "too_close_to_tell": 1}}, "rev-vdW-DF2 against r²SCAN+rVV10": {"on_each_member's_sign": {"agree": 4, "disagree": 0}, "on_each_pair's_order": {"agree": 5, "disagree": 0, "too_close_to_tell": 1}, "mean_difference": 0.392, "mean_absolute_difference_as_percent_of_the_mean_size": 14.6, "mean_absolute_difference_in_changes_between_members_as_percent_of_their_mean_size": 12.3}, "optB88-vdW against r²SCAN+rVV10": {"on_each_member's_sign": {"agree": 4, "disagree": 0}, "on_each_pair's_order": {"agree": 6, "disagree": 0}, "mean_difference": 0.235, "mean_absolute_difference_as_percent_of_the_mean_size": 12.3, "mean_absolute_difference_in_changes_between_members_as_percent_of_their_mean_size": 16.9}, "HSE06-D3(BJ) against r²SCAN+rVV10": {"on_each_member's_sign": {"agree": 2, "disagree": 0}, "on_each_pair's_order": {"agree": 1, "disagree": 0}, "mean_difference": -0.17, "mean_absolute_difference_as_percent_of_the_mean_size": 30.6, "mean_absolute_difference_in_changes_between_members_as_percent_of_their_mean_size": 10.5}}}, {"quantity": "the energy of the fastest reaction's top on the full layer, from the reactants, in eV", "methods_and_checks": ["Plane-wave PAW DFT on slabs in the DFT code. Learned potentials proposed the structures, r²SCAN+rVV10 converged them, and any other method is a single point on those. Energies have no zero-point terms. Each member has the fastest of its searched reactions, by transition-state theory at 250 °C and 10 Pa, so the sort can change along the series. A product can fall back until its by-product leaves, or until a further step uses it up, which is assumed to take a second. An H atom that splits off an arriving molecule on a metal is assumed not to return. The layer is one packing in a small periodic cell, on an ideal slab, and a missing molecule repeats in every cell. A real layer has a range of gaps, and boundaries and dirt, and can spread aside to make room. A co-reactant can also change it, as by hydrolysing a silane's remaining ligands. So these numbers don't say whether a real film grows. No barrier in a layer has been checked against a measurement. Forty cases on layers were searched again, from another seed and with twice the effort. In r²SCAN+rVV10, 76 bound states moved by 0.06 eV on average (5% of the binding), and three were lower by 0.2 to 0.9 eV. 126 reactions' tops moved by 0.15 eV (13% of their mean distance from the gas's level): 12 were lower by 0.2 to 1.3 eV, and 14 higher by 0.2 to 1.0. So the fastest rate at 250 °C moved over a hundredfold on 17 of 75 faces. Both searches share their potentials and their rules for sites, and can miss the same path. These are calculated steps on ideal slabs, and no forecast of whether or where a film grows, even where the methods agree. A rule that we built on such steps called 22 of 50 published cases of selective deposition rightly (44%), where always saying “no selectivity” gets 25."], "members": [{"member": "amorphous Al₂O₃ with 7.2 OH per nm²", "note": "O–H* + MoO₂Br₂ → O–MoO₂Br* + HBr. Somewhere on its path other bonds changed too, or an inhibitor was pushed up.", "r²SCAN+rVV10": 0.19, "rev-vdW-DF2": 0.48, "optB88-vdW": 0.2, "HSE06-D3(BJ)": 0.05}, {"member": "amorphous SiO₂ with 4.1 OH per nm²", "note": "O–H* + MoO₂Br₂ → O–MoO₂Br* + HBr.", "r²SCAN+rVV10": 0.85, "rev-vdW-DF2": 1.14, "optB88-vdW": 0.84, "HSE06-D3(BJ)": 0.77, "ωB97M-V": 0.79}, {"member": "bare Mo(110)", "note": "MoO₂Br₂ → MoO₂Br* + Br*. Somewhere on its path inhibitors have moved across the face, with no barrier calculated for that. Somewhere on its path other bonds changed too, or an inhibitor was pushed up.", "r²SCAN+rVV10": -4.37, "rev-vdW-DF2": -3.74, "optB88-vdW": -3.83}, {"member": "bare W(110)", "note": "MoO₂Br₂ → MoO₂Br* + Br*.", "r²SCAN+rVV10": -4.3, "rev-vdW-DF2": -3.59, "optB88-vdW": -3.6}], "agreement": {"margin": 0.1, "all methods": {"on_each_member's_sign": {"agree": 3, "disagree": 0, "too_close_to_tell": 1}, "on_each_pair's_order": {"agree": 5, "disagree": 0, "too_close_to_tell": 1}}, "rev-vdW-DF2 against r²SCAN+rVV10": {"on_each_member's_sign": {"agree": 4, "disagree": 0}, "on_each_pair's_order": {"agree": 5, "disagree": 0, "too_close_to_tell": 1}, "mean_difference": 0.48, "mean_absolute_difference_as_percent_of_the_mean_size": 19.8, "mean_absolute_difference_in_changes_between_members_as_percent_of_their_mean_size": 7.9}, "optB88-vdW against r²SCAN+rVV10": {"on_each_member's_sign": {"agree": 4, "disagree": 0}, "on_each_pair's_order": {"agree": 5, "disagree": 0, "too_close_to_tell": 1}, "mean_difference": 0.31, "mean_absolute_difference_as_percent_of_the_mean_size": 13.0, "mean_absolute_difference_in_changes_between_members_as_percent_of_their_mean_size": 13.2}, "HSE06-D3(BJ) against r²SCAN+rVV10": {"on_each_member's_sign": {"agree": 1, "disagree": 0, "too_close_to_tell": 1}, "on_each_pair's_order": {"agree": 1, "disagree": 0}, "mean_difference": -0.11, "mean_absolute_difference_as_percent_of_the_mean_size": 21.2, "mean_absolute_difference_in_changes_between_members_as_percent_of_their_mean_size": 9.1}}}, {"quantity": "the whole precursor's adsorption energy on the layer with one molecule missing, in eV", "methods_and_checks": ["Plane-wave PAW DFT on slabs in the DFT code. Learned potentials proposed the structures, r²SCAN+rVV10 converged them, and any other method is a single point on those. Energies have no zero-point terms. Each member has the fastest of its searched reactions, by transition-state theory at 250 °C and 10 Pa, so the sort can change along the series. A product can fall back until its by-product leaves, or until a further step uses it up, which is assumed to take a second. An H atom that splits off an arriving molecule on a metal is assumed not to return. The layer is one packing in a small periodic cell, on an ideal slab, and a missing molecule repeats in every cell. A real layer has a range of gaps, and boundaries and dirt, and can spread aside to make room. A co-reactant can also change it, as by hydrolysing a silane's remaining ligands. So these numbers don't say whether a real film grows. No barrier in a layer has been checked against a measurement. Forty cases on layers were searched again, from another seed and with twice the effort. In r²SCAN+rVV10, 76 bound states moved by 0.06 eV on average (5% of the binding), and three were lower by 0.2 to 0.9 eV. 126 reactions' tops moved by 0.15 eV (13% of their mean distance from the gas's level): 12 were lower by 0.2 to 1.3 eV, and 14 higher by 0.2 to 1.0. So the fastest rate at 250 °C moved over a hundredfold on 17 of 75 faces. Both searches share their potentials and their rules for sites, and can miss the same path. These are calculated steps on ideal slabs, and no forecast of whether or where a film grows, even where the methods agree. A rule that we built on such steps called 22 of 50 published cases of selective deposition rightly (44%), where always saying “no selectivity” gets 25."], "members": [{"member": "amorphous Al₂O₃ with 7.2 OH per nm²", "r²SCAN+rVV10": -1.42, "rev-vdW-DF2": -1.22, "optB88-vdW": -1.47, "HSE06-D3(BJ)": -1.61, "ωB97M-V": -1.43}, {"member": "amorphous SiO₂ with 4.1 OH per nm²", "r²SCAN+rVV10": -0.55, "rev-vdW-DF2": -0.47, "optB88-vdW": -0.69, "HSE06-D3(BJ)": -0.72, "ωB97M-V": -0.57}, {"member": "bare Mo(110)", "r²SCAN+rVV10": -5.87, "rev-vdW-DF2": -5.32, "optB88-vdW": -5.35}, {"member": "bare W(110)", "r²SCAN+rVV10": -5.08, "rev-vdW-DF2": -4.63, "optB88-vdW": -4.72}], "agreement": {"margin": 0.1, "all methods": {"on_each_member's_sign": {"agree": 4, "disagree": 0}, "on_each_pair's_order": {"agree": 6, "disagree": 0}}, "rev-vdW-DF2 against r²SCAN+rVV10": {"on_each_member's_sign": {"agree": 4, "disagree": 0}, "on_each_pair's_order": {"agree": 6, "disagree": 0}, "mean_difference": 0.32, "mean_absolute_difference_as_percent_of_the_mean_size": 9.9, "mean_absolute_difference_in_changes_between_members_as_percent_of_their_mean_size": 8.5}, "optB88-vdW against r²SCAN+rVV10": {"on_each_member's_sign": {"agree": 4, "disagree": 0}, "on_each_pair's_order": {"agree": 6, "disagree": 0}, "mean_difference": 0.173, "mean_absolute_difference_as_percent_of_the_mean_size": 8.3, "mean_absolute_difference_in_changes_between_members_as_percent_of_their_mean_size": 12.2}, "HSE06-D3(BJ) against r²SCAN+rVV10": {"on_each_member's_sign": {"agree": 2, "disagree": 0}, "on_each_pair's_order": {"agree": 1, "disagree": 0}, "mean_difference": -0.18, "mean_absolute_difference_as_percent_of_the_mean_size": 18.3, "mean_absolute_difference_in_changes_between_members_as_percent_of_their_mean_size": 2.3}, "ωB97M-V against r²SCAN+rVV10": {"on_each_member's_sign": {"agree": 2, "disagree": 0}, "on_each_pair's_order": {"agree": 1, "disagree": 0}, "mean_difference": -0.015, "mean_absolute_difference_as_percent_of_the_mean_size": 1.5, "mean_absolute_difference_in_changes_between_members_as_percent_of_their_mean_size": 1.1}}}, {"quantity": "the energy of the fastest reaction's top on the layer with one molecule missing, from the reactants, in eV", "methods_and_checks": ["Plane-wave PAW DFT on slabs in the DFT code. Learned potentials proposed the structures, r²SCAN+rVV10 converged them, and any other method is a single point on those. Energies have no zero-point terms. Each member has the fastest of its searched reactions, by transition-state theory at 250 °C and 10 Pa, so the sort can change along the series. A product can fall back until its by-product leaves, or until a further step uses it up, which is assumed to take a second. An H atom that splits off an arriving molecule on a metal is assumed not to return. The layer is one packing in a small periodic cell, on an ideal slab, and a missing molecule repeats in every cell. A real layer has a range of gaps, and boundaries and dirt, and can spread aside to make room. A co-reactant can also change it, as by hydrolysing a silane's remaining ligands. So these numbers don't say whether a real film grows. No barrier in a layer has been checked against a measurement. Forty cases on layers were searched again, from another seed and with twice the effort. In r²SCAN+rVV10, 76 bound states moved by 0.06 eV on average (5% of the binding), and three were lower by 0.2 to 0.9 eV. 126 reactions' tops moved by 0.15 eV (13% of their mean distance from the gas's level): 12 were lower by 0.2 to 1.3 eV, and 14 higher by 0.2 to 1.0. So the fastest rate at 250 °C moved over a hundredfold on 17 of 75 faces. Both searches share their potentials and their rules for sites, and can miss the same path. These are calculated steps on ideal slabs, and no forecast of whether or where a film grows, even where the methods agree. A rule that we built on such steps called 22 of 50 published cases of selective deposition rightly (44%), where always saying “no selectivity” gets 25."], "members": [{"member": "amorphous Al₂O₃ with 7.2 OH per nm²", "note": "O–H* + MoO₂Br₂ → O–MoO₂Br* + HBr.", "r²SCAN+rVV10": -0.75, "rev-vdW-DF2": -0.59, "optB88-vdW": -0.84, "HSE06-D3(BJ)": -0.93, "ωB97M-V": -0.68}, {"member": "amorphous SiO₂ with 4.1 OH per nm²", "note": "O–H* + MoO₂Br₂ → O–MoO₂Br* + HBr.", "r²SCAN+rVV10": 0.26, "rev-vdW-DF2": 0.38, "optB88-vdW": 0.17, "HSE06-D3(BJ)": 0.19, "ωB97M-V": 0.33}, {"member": "bare Mo(110)", "note": "MoO₂Br₂ → MoO₂Br* + Br*. It's taken to have no barrier, which DFT didn't test. Somewhere on its path other bonds changed too, or an inhibitor was pushed up."}, {"member": "bare W(110)", "note": "MoO₂Br₂ → its products* (Mo–Br parted). It's taken to have no barrier, which DFT didn't test."}], "agreement": {"margin": 0.1, "all methods": {"on_each_member's_sign": {"agree": 2, "disagree": 0}, "on_each_pair's_order": {"agree": 1, "disagree": 0}}, "rev-vdW-DF2 against r²SCAN+rVV10": {"on_each_member's_sign": {"agree": 2, "disagree": 0}, "on_each_pair's_order": {"agree": 1, "disagree": 0}, "mean_difference": 0.14, "mean_absolute_difference_as_percent_of_the_mean_size": 27.7, "mean_absolute_difference_in_changes_between_members_as_percent_of_their_mean_size": 4.0}, "optB88-vdW against r²SCAN+rVV10": {"on_each_member's_sign": {"agree": 2, "disagree": 0}, "on_each_pair's_order": {"agree": 1, "disagree": 0}, "mean_difference": -0.09, "mean_absolute_difference_as_percent_of_the_mean_size": 17.8, "mean_absolute_difference_in_changes_between_members_as_percent_of_their_mean_size": 0.0}, "HSE06-D3(BJ) against r²SCAN+rVV10": {"on_each_member's_sign": {"agree": 2, "disagree": 0}, "on_each_pair's_order": {"agree": 1, "disagree": 0}, "mean_difference": -0.125, "mean_absolute_difference_as_percent_of_the_mean_size": 24.8, "mean_absolute_difference_in_changes_between_members_as_percent_of_their_mean_size": 10.9}, "ωB97M-V against r²SCAN+rVV10": {"on_each_member's_sign": {"agree": 2, "disagree": 0}, "on_each_pair's_order": {"agree": 1, "disagree": 0}, "mean_difference": 0.07, "mean_absolute_difference_as_percent_of_the_mean_size": 13.9, "mean_absolute_difference_in_changes_between_members_as_percent_of_their_mean_size": 0.0}}}]}